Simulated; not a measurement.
{"property": "cleavage with guests", "host": "Cu", "host_structure": "fcc", "plane": "(1 1 1)", "guest": "O between sites", "coverage": "4.52 per nm², which is 1 in 4 of the plane's own cells", "series": ["The cleavage of fcc Cu on (1 1 1), with guests between sites, 1 in 4 cells", "The cleavage of fcc Cu on (1 1 1), with O between sites"], "definition": "The guests lie in an ordered sheet at the cut. The work of separation is the energy to part the crystal at a cut, per unit area, and so is the sum of the two new faces' energies. The rigid one moves the two sides apart with no atom relaxed, and the traction is its slope with the opening. The relaxed work's change for each guest is the guest's energy on the new face less that in the crystal, which is the segregation energy in Rice and Wang's theory of embrittlement. A negative one weakens the crystal. The number of guests is fixed, as in a fast fracture, and every cell is neutral. The relaxed work takes them from their lowest form in the crystal to their lowest on a face, and the rigid one parts the crystal as it has relaxed around them. The rigid values are those of one cut. The cut one layer further along, or one that leaves the guests on the other half, can be weaker. Other defects of the same atoms in the crystal, such as a guest on a host atom's site, with that atom pushed out, weren't searched, and may be lower. The z axis is the plane's normal, so a slab's upper face is (1 1 1).", "method": "r²SCAN in VASP 6.6.1 (a patched build), on 28 sites that are 14.4 Å thick, in a cell of 5.05 × 5.05 Å at 60°, with about 12.5 Å of vacuum once they're apart. The learned potential PET-MAD ranked the plane's cuts, of which r²SCAN's lowest was taken, and searched the clean faces for a reconstruction in this cell. It then relaxed the guest from a grid over the faces and from just under them, and from the crystal's empty spheres near the cut, in 139 relaxations. r²SCAN relaxed the lowest forms, and every value and structure here is DFT's. In the crystal the plane's lattice and the cell's lean were held, and its height relaxed on the coarser mesh, so the traction at no opening isn't quite zero. The guest was given no moment of its own in its relaxations. Proposed forms in which a layer peels off, or a whole dense plane of a clean face slides onto other sites, were left out, since in a metastable crystal they begin another phase. The slab's middle, with 4 of its atoms, was held as in the crystal. The rest was relaxed on 36 k-points, and the energy is on 108 k-points, with Methfessel–Paxton smearing of 0.3 eV and, where its faces differ, a dipole correction. A relaxation had that only if the slab has a gap and its two vacuum levels differ by over 1 eV. The closed cell has the same points in the plane, and its cut was opened by lengthening its third vector, with fewer points along that as it opens, which can move the curve's tail by up to 3% of the work. All values are from plane waves to 600 eV and the PAW datasets Cu_GW and O_GW_new. Stresses were corrected for the basis's Pulay stress. The clean cells were run without spin. PBEsol, RPBE and r²SCAN+rVV10 repeated the key energies, and the traction at r²SCAN's peak, as single points on its structures, strained to their own lattices, but for r²SCAN+rVV10, which is on r²SCAN's. The other functionals had the starting moments of r²SCAN's magnetic states, and tried no others. Bader's charges are from critic2. Neighbours are listed out to 3.08 Å, or to 1.22 times the nearest one's distance if that is more, and gaps are those on the k-mesh. There is no spin–orbit coupling, zero-point motion or temperature.", "known_errors": "Values of this sort haven't been checked against measurements. In a few tests, a finer k-mesh, a thicker slab or single points in a second code, our DFT code, moved a guest's change in the relaxed work by about 0.01 eV, or under 1% of its cell's work. A harder search of 9 random cases moved none by over 0.01 eV. Those forms are included, but a face, or a guest on a site, may have a lower one too. The changes in the rigid work and the traction depend far more on the guest's form, and on how it lies to the cut: with N in AlN, two equally low forms give the first as 0.0 and −1.0 eV. ", "change_in_the_relaxed_work_eV_per_guest": {"r2SCAN": -1.92, "PBEsol": -2.03, "RPBE": -1.82, "r2SCAN+rVV10": -1.93}, "agreement_on_that_change": "The methods agree on the sign. They span 0.21 eV, or 11% of their mean size.", "change_in_the_relaxed_work_percent": {"r2SCAN": -44.3, "PBEsol": -45.0, "RPBE": -56.2, "r2SCAN+rVV10": -37.6}, "change_in_the_rigid_work_eV_per_guest": {"r2SCAN": -1.39, "PBEsol": -1.52, "RPBE": -1.32, "r2SCAN+rVV10": -1.4}, "change_in_the_peak_traction_percent": {"r2SCAN": -29.8, "PBEsol": -29.3, "RPBE": -33.9, "r2SCAN+rVV10": -27.2}, "agreement_on_the_traction's_change": "The methods agree on the sign. They span 6.7 percentage points, or 22% of their mean size.", "relaxed_work_of_separation_J_per_m2": {"with_guests": {"r2SCAN": 1.75, "PBEsol": 1.809, "RPBE": 0.974, "r2SCAN+rVV10": 2.32}, "clean": {"r2SCAN": 3.14, "PBEsol": 3.29, "RPBE": 2.22, "r2SCAN+rVV10": 3.72}}, "peak_traction_GPa": {"with_guests": {"r2SCAN": 15.6, "PBEsol": 16.8, "RPBE": 11.5, "r2SCAN+rVV10": 17.5}, "clean": {"r2SCAN": 22.2, "PBEsol": 23.7, "RPBE": 17.3, "r2SCAN+rVV10": 24.0}}, "cut": {"bonds_broken_in_the_cell": "12 Cu–Cu of 2.53 Å", "outermost_atoms": "4 Cu on both faces", "gap_between_its_atomic_planes_ang": 2.06}, "perfect_crystal_r2SCAN": {"space_group": "Fm-3m (225)", "conventional_cell_to_which_the_indices_refer": {"a_ang": 3.573}, "atoms": [{"element": "Cu", "neighbours_ang": "12 Cu at 2.527", "bader_charge_e": 0.0}]}, "guest_in_the_crystal_r2SCAN": {"distance_from_the_cut's_middle_ang": 0.0, "neighbours_ang": "6 Cu at 1.973", "bader_charge_e": -1.14, "expansion_along_the_normal_ang": 0.37, "starts_on_the_coarser_mesh": [{"start": "one of the search's", "ended": "as the one given"}, {"start": "a shake of the best", "energy_eV": 0.0}], "structure": {"cell_ang": [[5.053, 0.0, 0.0], [2.527, 4.376, 0.0], [-2.527, -1.459, 14.813]], "atoms_ang": ["Cu 1.235 0.739 1.124", "Cu 2.487 1.462 3.291", "Cu 3.761 2.198 5.350", "Cu 5.025 2.927 7.416", "Cu 6.288 3.656 9.482", "Cu 7.563 4.392 11.541", "Cu 8.815 5.115 13.708", "Cu 2.557 2.893 1.259", "Cu 3.761 3.670 3.291", "Cu 5.023 4.387 5.360", "Cu 6.288 5.115 7.416", "Cu 7.553 5.844 9.472", "Cu 8.815 6.561 11.541", "Cu 10.018 7.338 13.573", "Cu 3.761 0.808 1.259", "Cu 5.036 1.462 3.291", "Cu 6.288 2.196 5.360", "Cu 7.551 2.927 7.416", "Cu 8.815 3.658 9.472", "Cu 10.067 4.392 11.541", "Cu 11.341 5.047 13.573", "Cu 4.965 2.893 1.259", "Cu 6.288 3.656 3.319", "Cu 7.553 4.387 5.360", "Cu 8.815 5.115 7.416", "Cu 10.077 5.844 9.472", "Cu 11.341 6.574 11.513", "Cu 12.664 7.338 13.573", "O 3.761 2.198 14.823"]}}, "guest_on_a_face_r2SCAN": {"face": "upper", "height_over_the_host's_outermost_atom_ang": 1.08, "neighbours_ang": "3 Cu at 1.858", "bader_charge_e": -0.96, "work_function_eV": {"upper_face": 5.72, "lower_face": 4.85}, "starts_on_the_coarser_mesh": [{"start": "one of the search's", "ended": "as the one given"}, {"start": "one of the search's", "energy_eV": 0.14, "face": "upper", "height_over_the_host's_outermost_atom_ang": 1.1, "neighbours_ang": "3 Cu at 1.865"}, {"start": "a shake of the best", "energy_eV": 0.0}], "structure": {"cell_ang": [[5.053, 0.0, 0.0], [2.527, 4.376, 0.0], [0.0, 0.0, 24.9]], "atoms_ang": ["Cu 1.263 0.729 6.292", "Cu 2.528 1.459 8.336", "Cu 3.792 2.189 10.383", "Cu 5.054 2.917 12.439", "Cu 6.325 3.651 14.495", "Cu 7.581 4.376 16.612", "Cu 8.798 5.079 18.656", "Cu 2.528 2.919 6.292", "Cu 3.789 3.648 8.335", "Cu 5.054 4.375 10.383", "Cu 6.318 5.106 12.439", "Cu 7.581 5.827 14.495", "Cu 8.850 6.561 16.525", "Cu 10.108 7.347 18.656", "Cu 3.792 0.729 6.292", "Cu 5.054 1.457 8.335", "Cu 6.317 2.189 10.383", "Cu 7.581 2.917 12.439", "Cu 8.837 3.651 14.495", "Cu 10.108 4.383 16.525", "Cu 11.417 5.079 18.656", "Cu 5.054 2.917 6.298", "Cu 6.319 3.648 8.335", "Cu 7.581 4.376 10.388", "Cu 8.844 5.106 12.439", "Cu 10.108 5.835 14.490", "Cu 11.365 6.561 16.525", "Cu 12.634 7.294 18.481", "O 2.528 1.459 19.735"]}}, "clean_slab_r2SCAN": {"work_function_eV": 4.85, "largest_move_from_the_crystal's_sites_ang": 0.03}, "rigid_opening_with_guests_r2SCAN": {"columns": ["opening_ang", "energy_J_per_m2", "traction_GPa"], "rows": ["0 | 0.0 | 0.19", "0.25 | 0.191 | 12.9", "0.45 | 0.483 | 15.6", "0.49 | 0.546 | 15.6", "0.65 | 0.791 | 14.9", "0.9 | 1.131 | 12.2", "1.4 | 1.604 | 7.18", "2.2 | 1.955 | 2.39", "apart | 2.14 | –"]}, "rigid_opening_clean_r2SCAN": {"columns": ["opening_ang", "energy_J_per_m2", "traction_GPa"], "rows": ["0 | 0.0 | -0.19", "0.25 | 0.274 | 18.7", "0.45 | 0.694 | 22.2", "0.65 | 1.133 | 21.2", "0.9 | 1.622 | 17.8", "1.4 | 2.318 | 10.5", "2.2 | 2.866 | 4.09", "apart | 3.148 | –"]}, "run_times": ["r²SCAN relaxation of the crystal, in VASP (1 atoms): 227 s on 16 vCPUs (AMD EPYC).", "a search of cuts and their faces on the learned potential PET-MAD (7 atoms): 66 s on 16 vCPUs (Intel Xeon).", "r²SCAN relaxation of a slab, in VASP (7 atoms): 104 s on 16 vCPUs (AMD EPYC).", "r²SCAN relaxation of a slab, from a shake, in VASP (7 atoms): 236 s on 16 vCPUs (AMD EPYC).", "a search of faces in a wider cell on the learned potential PET-MAD (28 atoms): 185 s on 16 vCPUs (AMD EPYC).", "r²SCAN relaxation of a slab, in VASP, 3 runs (28 to 29 atoms): 208 to 810 s each on 32 vCPUs (AMD EPYC, Intel Xeon).", "r²SCAN relaxation of a slab, from a shake, in VASP, 2 runs (28 to 29 atoms): 1,334 to 2,333 s each on 32 vCPUs (AMD EPYC).", "a search of a guest's sites on the learned potential PET-MAD (28 atoms): 53 s on 16 vCPUs (Intel Xeon).", "r²SCAN single point of the closed cell, in VASP, 3 runs (28 to 29 atoms): 262 to 1,011 s each on 32 vCPUs (AMD EPYC, Intel Xeon).", "r²SCAN single point of a slab, in VASP, 4 runs (28 to 29 atoms): 342 to 851 s each on 32 vCPUs (AMD EPYC, Intel Xeon).", "r²SCAN single point of a partly opened cut, in VASP, 13 runs (28 to 29 atoms): 322 to 705 s each on 32 vCPUs (AMD EPYC, Intel Xeon).", "PBEsol relaxation of the crystal, in VASP (1 atoms): 38 s on 16 vCPUs (AMD EPYC).", "PBEsol single point of the closed cell, in VASP, 2 runs (28 to 29 atoms): 437 to 480 s each on 32 vCPUs (AMD EPYC).", "PBEsol single point of a slab, in VASP, 4 runs (28 to 29 atoms): 278 to 402 s each on 32 vCPUs (AMD EPYC).", "PBEsol single point of a partly opened cut, in VASP, 2 runs (28 to 29 atoms): 206 to 253 s each on 32 vCPUs (AMD EPYC, Intel Xeon).", "RPBE relaxation of the crystal, in VASP (1 atoms): 43 s on 16 vCPUs (AMD EPYC).", "RPBE single point of the closed cell, in VASP, 2 runs (28 to 29 atoms): 441 to 923 s each on 32 vCPUs (AMD EPYC).", "RPBE single point of a slab, in VASP, 4 runs (28 to 29 atoms): 289 to 477 s each on 32 vCPUs (AMD EPYC).", "RPBE single point of a partly opened cut, in VASP, 2 runs (28 to 29 atoms): 268 to 427 s each on 32 vCPUs (AMD EPYC, Intel Xeon).", "r²SCAN+rVV10 single point of the closed cell, in VASP, 2 runs (28 to 29 atoms): 888 to 982 s each on 32 vCPUs (AMD EPYC, Intel Xeon).", "r²SCAN+rVV10 single point of a slab, in VASP, 4 runs (28 to 29 atoms): 476 to 620 s each on 32 vCPUs (AMD EPYC, Intel Xeon).", "r²SCAN+rVV10 single point of a partly opened cut, in VASP, 2 runs (28 to 29 atoms): 475 to 615 s each on 32 vCPUs (AMD EPYC).", "a search of a guest's sites under the faces on the learned potential PET-MAD (28 atoms): 30 s on 16 vCPUs (Intel Xeon).", "a search of a guest's sites in the crystal on the learned potential PET-MAD (28 atoms): 204 s on 16 vCPUs (AMD EPYC).", "r²SCAN relaxation of the crystal with its guest, in VASP (29 atoms): 414 s on 32 vCPUs (AMD EPYC).", "r²SCAN relaxation of the crystal with its guest, from a shake, in VASP (29 atoms): 2,597 s on 32 vCPUs (AMD EPYC)."]}